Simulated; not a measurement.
{"formula": "Fr2RbAsI6", "space_group": "Fm-3m", "property": "effective masses", "method": {"name": "r²SCAN+rVV10 without spin–orbit coupling or phonons, as the bare bands' conductivity masses, averaged over each edge's carriers at 300 K", "program": "The DFT code and BoltzTraP2 26.3.1", "known_error": "In our tests against HSE06 with spin–orbit coupling, r²SCAN's mean masses were 8% off for the electrons of 12 semiconductors and 13% off for the holes of nine, which were mostly too light."}, "notes": ["The distance to the next band is the least at one k-point, among the states within 0.1 eV of the edge.", "Spin–orbit coupling on its heavy atoms can change the masses markedly.", "Spin–orbit coupling splits a degenerate valence top, and in our tests on nine cubic crystals made the holes' density-of-states mass 1.8 times lighter.", "The remaining notes are on the crystal's structure and ground state.", "Nearly all the compounds of Fr from which the hull is built are copies of like elements' compounds, so a missing competing phase is likelier than usual.", "The gap of a halide in r²SCAN+rVV10 is typically 25 to 35% too narrow, by our tests.", "With spin–orbit coupling a gap in r²SCAN+rVV10 is usually too narrow, so it needn't be nearer the real one than the gap without."], "caution": "Some of these results are doubtful; see the notes after them.", "values": {"electron_mass_mₑ": 0.45, "electron_density_of_states_mass_mₑ": 1.0, "effective_density_of_conduction_states_at_300_K_per_cm3": 2.7e+19, "conduction_bottom_at": "L", "distance_to_the_next_conduction_band_eV": 0.51, "hole_mass_mₑ": 1.8, "hole_density_of_states_mass_mₑ": 6.5, "effective_density_of_valence_states_at_300_K_per_cm3": 4.1e+20, "valence_top_at": "Γ", "distance_to_the_next_valence_band_eV": 0.0}, "structure": {"cell": {"a": 12.433}, "sites": [["Fr", "8c", 0.25, 0.25, 0.25], ["Rb", "4a", 0, 0, 0], ["As", "4b", 0.5, 0.5, 0.5], ["I", "24e", 0.2711, 0, 0]], "relaxed_in": "r²SCAN+rVV10", "starting_structure": "a guess, made by putting other elements into another crystal's structure, with its cell estimated from like compounds, by learned potentials and a fit to DFT's volumes"}, "ground_state": {"method": "r²SCAN+rVV10", "program": "dft", "energy_above_hull_meV_per_atom": 80, "magnetic_order": "none"}, "notes_on_the_results": {"notes": ["Three bands meet at the valence top, to within 5 meV.", "HSE06 puts the valence top at L, so the holes' masses may differ from these."]}, "run_times": {"this_property": ["r²SCAN+rVV10 single point with band energies (10 atoms, 3×3×3 k-mesh, bands at 10 k-points): 24 s on 4 vCPUs (Intel Xeon).", "r²SCAN+rVV10 single point with band energies, 5 runs (10 atoms, 3×3×3 k-mesh): from 19 s (bands at 73 k-points) to 98 s (bands at 320 k-points) on 16 vCPUs (Intel Xeon), summing to 4.4 min.", "BoltzTraP2, band interpolation and Boltzmann transport (10 atoms, 5 bands, 311 irreducible k-points): 8 s on 4 vCPUs (Intel Xeon).", "Together these used 73 vCPU-minutes."]}}